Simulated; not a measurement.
{"formula": "Ba3YSe4", "space_group": "Cmmm", "property": "Bader charges", "method": {"name": "r²SCAN+rVV10, with Bader's analysis of the density", "program": "our DFT code", "known_error": "In our tests on over 100 crystals, our DFT code's and VASP's mean charges of an element differed by 0.01 e in the median, and by about 0.3 e at most, in perchlorates, where our DFT code's match a calculation with all the electrons."}, "notes": ["A Bader charge is not an oxidation state: in a salt it's usually smaller, and in an alloy it also counts how the atoms share the space.", "Our own script averages the atoms' charges, and gives any maximum of the density on a bond between two like atoms of a non-metal or metalloid to those atoms.", "Electrons between the atoms, as in an electride, count as an atom's unless the density has a maximum there."], "values": {"mean_charges_e": {"Ba": 1.34, "Y": 1.9, "Se": -1.48}, "mean_basin_volumes_Å3": {"Ba": 28.1, "Y": 17.2, "Se": 38.9}}, "structure": {"cell": {"a": 9.08, "b": 12.712, "c": 4.453}, "sites": [["Ba", "2a", 0, 0, 0], ["Ba", "4f", 0.25, 0.25, 0.5], ["Y", "2b", 0.5, 0, 0], ["Se", "4h", 0.2783, 0, 0.5], ["Se", "4i", 0, 0.2678, 0]], "relaxed_in": "r²SCAN+rVV10", "starting_structure": "a guess, made by putting other elements into a known structure and scaling its cell"}, "ground_state": {"method": "r²SCAN+rVV10", "program": "our DFT code", "energy_above_hull_meV_per_atom": 47, "magnetic_order": "none"}, "run_times": {"this_property": ["Our DFT code, r²SCAN+rVV10 single point with Bader charges (8 atoms, 336 k-points): 37 s on 4 vCPUs (AMD EPYC)."]}}